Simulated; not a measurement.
{"formula": "RaRh4O8", "space_group": "R-3m", "property": "orbital make-up of the electronic states", "method": {"name": "r²SCAN, with Löwdin's projections of the states", "program": "our DFT code", "known_error": "In our tests on 61 crystals, our DFT code and VASP agreed within 0.05 eV on a centre and 1 point on a share nine times in ten, but another choice of orbitals often changes a share by 10 to 60% of itself, and typically moves a centre by 0.1 eV, or by 0.3 for an early metal's d and 0.7 for a metal's p."}, "notes": ["Our DFT code projects the states on free atoms' orbitals, made orthogonal by Löwdin's method, and our own script averages over energy, so counts and shares are approximate.", "A shell's centre is the mean energy of the middle 80% of its filled states, over all its element's atoms, and its marks are the means around their 10% and 90% points. Its count includes its share of the bonds, so a formally empty shell has one too.", "What a shell has below the lowest energy that is counted, as in the 2s bands of N, O and F, is left out, so its count can be short.", "Energies are from the Fermi level, and states are counted down to −12 eV. A shell may have gaps between its marks, so its centre is a mean and needn't be a level. Weight in a distant band can pull a mark far out, and the centre too.", "Densities of states are of both spins, and are converged to about 5%, except beside narrow peaks and in dips. Those at the Fermi level are averaged over about 0.1 eV, so beside a steep edge they take in its tail.", "The rest of the states lies in shells that aren't named, such as most elements' outer s, or in no orbital, as between the atoms. Most metals' empty p shells aren't projected on, so their neighbours' counts and shares take in part of that weight.", "The empty d shell of Ra is projected on for the shares, and not for the counts.", "The d shell of Ra is wide enough to take in part of the neighbours' states, so its weight at the Fermi level can be too high.", "The values leave out spin–orbit coupling.", "The remaining notes are on the crystal's structure and ground state.", "Nearly all the compounds of Ra from which the hull is built are copies of like elements' compounds, so a missing competing phase is likelier than usual."], "values": {"filled_shells": {"Rh 4d": {"electrons_per_atom": 7.2, "centre_eV": -2.7, "lower_mark_eV": -6.4, "upper_mark_eV": -0.3}, "O 2p": {"electrons_per_atom": 4.9, "centre_eV": -4.21, "lower_mark_eV": -6.4, "upper_mark_eV": -1.1}}, "states_at_the_fermi_level_per_eV_per_atom": 0.49, "mean_states_per_eV_per_atom_in_ranges_from_the_fermi_level": {"−1.5 to 0 eV": 1.05, "−0.3 to 0 eV": 1.1, "0 to 0.3 eV": 0.38, "0 to 1.5 eV": 0.1}, "shares_at_the_fermi_level_percent": {"Rh 4d": 60, "O 2p": 38, "Ra 6d": 1, "the rest": 2}, "states_at_the_fermi_level_per_eV_per_atom_of_its_element": {"Ra 6d": 0.036, "Rh 4d": 0.96, "O 2p": 0.3}}, "structure": {"cell": {"a": 6.135, "c": 18.862}, "sites": [["Ra", "3a", 0, 0, 0], ["Rh", "3b", 0, 0, 0.5], ["Rh", "9d", 0.5, 0, 0.5], ["O", "6c", 0, 0, 0.2155], ["O", "18h", 0.1658, 0.8342, 0.5524]], "relaxed_in": "r²SCAN", "starting_structure": "a guess, made by putting other elements into another crystal's structure, with its cell estimated from like compounds, by learned potentials and a fit to DFT's volumes"}, "ground_state": {"method": "r²SCAN", "program": "our DFT code", "energy_above_hull_meV_per_atom": 57, "magnetic_order": "none"}, "notes_on_the_results": {"notes": ["Within 1.5 eV of the Fermi level the density of states, per eV and atom and averaged over about 0.1 eV, is highest (1.72) at −0.95 eV. It stays above half of that from −1.23 to −0.08 eV. Within 1.5 eV of the Fermi level it is lowest (0.000) at +1.30 eV."]}, "run_times": {"this_property": ["Our DFT code, r²SCAN single point with density of states, 2 runs (13 atoms, 7×7×7 k-mesh, 13×13×13 k-mesh for the density of states): 26 to 36 s each on 16 vCPUs (Intel Xeon).", "Of these, the runs added for the analysis of the shells (methods run: r²SCAN) used 9.6 vCPU-minutes.", "Of these, the runs added for the analysis of the Fermi level (methods run: r²SCAN) used 6.9 vCPU-minutes.", "A calculation may also rest on runs that weren't added for it."]}}